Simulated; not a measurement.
{"formula": "RbMo2O2F9", "space_group": "P2/c", "property": "effective masses", "method": {"name": "r²SCAN+rVV10 without spin–orbit coupling or phonons, as the bare bands' conductivity masses, averaged over each edge's carriers at 300 K", "program": "The DFT code and BoltzTraP2 26.3.1"}, "notes": ["The layers lie in the ab plane.", "A carrier's mass is the harmonic mean over directions.", "The distance to the next band is the least at one k-point, among the states within 0.1 eV of the edge.", "A density-of-states mass gives the effective density of states at 300 K, and can lie under the conductivity mass where a band isn't parabolic.", "Values are capped at 50 mₑ. A heavier mass is only rough, and the interpolation's noise can make it far too light.", "Coordinates of k are in the reciprocal axes of the conventional cell.", "The remaining notes are on the crystal's structure and ground state.", "In a wide-gap oxide of Ti, V, Nb, Ta, Mo or W, the gap in r²SCAN+rVV10 is typically 0 to 15% below the measured edge of absorption, by our tests."], "caution": "Some of these results are doubtful; see the notes after them.", "values": {"electron_mass_mₑ": 26, "electron_masses_by_direction_mₑ": {"at 3° from a": 11, "along b": "over 50", "at 3° from the normal to the ab plane": "over 50"}, "electron_mass_within_layers_mₑ": 18, "electron_density_of_states_mass_mₑ": 17, "effective_density_of_conduction_states_at_300_K_per_cm3": 1.8e+21, "conduction_bottom_at": "zone-boundary point k = (0, 0.5, 0)", "distance_to_the_next_conduction_band_eV": 0.0, "hole_mass_mₑ": 24, "hole_masses_by_direction_mₑ": {"at 19° from the normal to the ab plane": 15, "at 19° from a": 35, "along b": 36}, "hole_mass_within_layers_mₑ": 33, "hole_density_of_states_mass_mₑ": 22, "effective_density_of_valence_states_at_300_K_per_cm3": 2.5e+21, "valence_top_at": "zone-boundary point k = (0, 0.5, 0)", "distance_to_the_next_valence_band_eV": 0.0}, "structure": {"cell": {"a": 5.57, "b": 5.108, "c": 14.696, "beta": 106.13}, "sites": [["Rb", "2e", 0, 0.1635, 0.25], ["Mo", "4g", 0.358, 0.2568, 0.6069], ["O", "4g", 0.2466, 0.3821, 0.4993], ["F", "2f", 0.5, 0.9017, 0.25], ["F", "4g", 0.11, 0.369, 0.6618], ["F", "4g", 0.1956, 0.0661, 0.0892], ["F", "4g", 0.3571, 0.0903, 0.9068], ["F", "4g", 0.444, 0.4627, 0.3361]], "relaxed_in": "r²SCAN+rVV10", "starting_structure": "a guess, made by putting other elements into another crystal's structure, and relaxing or resizing it with learned potentials"}, "ground_state": {"method": "r²SCAN+rVV10", "program": "dft", "energy_above_hull_meV_per_atom": 0, "magnetic_order": "none"}, "notes_on_the_results": {"notes": ["Electrons, whose edge lies at the zone-boundary point k = (0, 0.5, 0): 10.7 mₑ at 3° from a, 53 along b and 190 at 3° from the normal to the ab plane, with a harmonic mean of 25.5. Within the layers the mass runs from 10.7 mₑ along a to 53 along b, with a harmonic mean of 17.8, or 17.7 with the heavier counted as 50. Their density-of-states mass, with all bands and valleys, is 17.5 mₑ. At the edge's own wavevector, the next band lies 0.02 eV higher. Among the states within 0.1 eV of the edge, that vertical distance falls to zero."], "on_the_method": {"known_error": "We have no test on bands as narrow as its electrons' and holes', whose masses depend strongly on the functional, and whose real carriers often hop as small polarons."}}, "run_times": {"this_property": ["r²SCAN+rVV10 single point with band energies, 5 runs (28 atoms, 24 k-points): from 5 s (bands at 36 k-points) to 71 s (bands at 320 k-points) on 16 vCPUs, summing to 2.1 min.", "BoltzTraP2, band interpolation and Boltzmann transport (28 atoms, 16 bands, 293 irreducible k-points): 11 s on 4 vCPUs (AMD EPYC).", "Together these used 34 vCPU-minutes."]}}